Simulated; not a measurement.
{"material": "Cm ScAl₃N₄(010) [wurtzite (11-20)] on P6₃/mmc WSe₂(0001)", "family": "junctions of semiconductors and insulators", "design": {"substrate": "WSe2", "film": "ScAl3N4", "fit": 1}, "method": "One abrupt interface between two stoichiometric slabs in vacuum, at 0 K, with the film strained to the substrate. Indices are on the axes of each space group's standard setting. Each crystal was relaxed beforehand in r²SCAN+rVV10 in VASP. The learned potential PET-MAD ranked its faces and endings, and with D3 chose the arrangement, and but for magnetic metals and some other magnets set the film's thinning and inner displacements and each slab's far face, which DFT holds as they are. r²SCAN+rVV10 in our DFT code (PAW, 480 eV, dipole correction) relaxed up to 6 Å on each side of the interface, and the same atoms of each slab alone, for up to three pairs of endings. The values are those of the pair with the highest work of separation less the cost of its two cuts, which is the potential's less what the bare slabs gain in DFT. Band edges are those of the unstrained bulk crystals in HSE06, plus any spin–orbit shift from r²SCAN in VASP, lined up by the atoms' potentials in each slab's middle, and followed to the interface along any field there.", "check_against_measurements": {"summary": "The valence offsets were compared with published measurements on 103 pairs, whatever face was measured, and the conduction offsets on 40, many of them derived from measured gaps. They were 0.91 and 0.93 eV off (root mean square). Half of the valence offsets were within 0.38 eV, but 19 missed by over 1 eV, and the worst by 3.9 eV. Sorted afterwards, those with a face that is said to be made neutral by a partly filled plane, or with a warning of a field, did no better than predicting no change, and those with a gap of over 6 eV were about 1.2 eV off. The work and the dipole are unchecked. About a fifth of the library was added after this comparison: most of its magnets, ordered alloys and semimetals, every crystal of over 24 atoms, and those with Pr, Nd or a noble gas.", "properties": {"valence offset": {"bar": "missed, with a mean error in a change of 0.92 eV, against a bar of 0.35 and 1.76 for predicting no change", "least_change_taken_as_resolved": "0.95 eV"}, "conduction offset": {"bar": "missed, with a mean error in a change of 0.70 eV, against a bar of 0.35 and 1.42 for predicting no change", "least_change_taken_as_resolved": "0.95 eV"}}}, "known_limit": "Our DFT code often warns that a k-mesh, which is shifted off Γ, lacks the crystal's symmetry. For 107 bulk crystals with that warning, the HSE06 gaps were within 0.1 eV of VASP's. Its effect on the slabs is untested.", "warnings": ["ScAl₃N₄ is a small ordered cell, which stands for a crystal whose mixed atoms are usually disordered. Its gap and band edges may differ from a random one's by a few tenths of an eV.", "Nothing tests how far the two crystals would react in time, or whether this interface could be grown. Other faces, endings or oxygen contents can give very different values."], "substrate": {"formula": "WSe2", "space_group": "P6_3/mmc", "lattice_lengths_A": [3.299, 3.299, 13.083], "face": "(0001)", "cells_in_the_ending": 1, "outer_planes_before_relaxing": "Se, W at 1.7 Å", "on_the_relaxed_bare_face": "each element's outermost atom lies at a depth of 0.0 Å for Se and 1.7 Å for W", "hse06_gap_eV": 1.42, "r2scan_rvv10_gap_without_spin_orbit_coupling_eV": 1.12, "spin_orbit_coupling_included": true, "bare_ionisation_energy_eV": 5.12, "bare_electron_affinity_eV": 3.7}, "film": {"formula": "ScAl3N4", "space_group": "Cm", "lattice_lengths_A": [11.554, 3.202, 5.592], "face": "(010)", "cells_in_the_ending": 1, "outer_planes_before_relaxing": "ScAl₃N₄, ScAl₃N₄ at 1.6 Å", "on_the_relaxed_bare_face": "each element's outermost atom lies at a depth of 0.0 Å for Sc, 0.1 Å for N and 0.4 Å for Al", "note": "The lattice lengths are the unstrained crystal's, and the bare levels the strained film's.", "hse06_gap_eV": 5.04, "r2scan_rvv10_gap_without_spin_orbit_coupling_eV": 4.23, "spin_orbit_coupling_included": false, "bare_ionisation_energy_eV": 6.06, "bare_electron_affinity_eV": 1.02}, "fit": "1 cell of ScAl₃N₄(010) on 6 of WSe₂(0001), with [001] along [1-100], in 56.6 Å² and 168 atoms; the film is strained by +2.2% and −2.1% in the plane and +0.1% along its normal", "values": {"valence_offset_eV": -1.01, "conduction_offset_eV": 2.61, "work_of_separation_J_per_m2": 0.41, "shortest_distance_across_A": 3.0, "interface_dipole_eV": -0.07, "alignment": "straddling (type I), with the lower conduction edge in WSe₂ and the higher valence edge in WSe₂"}, "standard_errors": {}, "definitions": {"valence_offset_eV": "The film's valence edge less the substrate's.", "conduction_offset_eV": "The film's conduction edge less the substrate's.", "work_of_separation_J_per_m2": "The energy to part the interface into two relaxed slabs, with the film still strained.", "shortest_distance_across_A": "The shortest distance between an atom of the substrate and one of the film.", "interface_dipole_eV": "How far joining raises the film's levels against the substrate's, from where a common vacuum level puts them."}, "search": ["the learned potential PET-MAD, with D3's dispersion, relaxed 32 placings, and has a work of separation of 0.53 J/m² for this one", "WSe₂ ends, before relaxing and in one cell of its face, in Se, W at 1.7 Å", "ScAl₃N₄ ends, before relaxing and in one cell of its face, in ScAl₃N₄, ScAl₃N₄ at 1.6 Å", "ScAl₃N₄'s indices are on its ordered cell's axes, and its (010) is the (11-20) face of its parent wurtzite"], "other_endings": [], "bonding": "shortest distance across 3.00 Å (Sc–Se, the film's atom first); contacts within 1.17 times their covalent radii and 0.7 Å of both atoms' shortest: Sc–Se 1.8 per nm² at 3.00 Å", "structure": {"cell_A": [[0.0, 5.715, 0.0], [-9.898, 0.0, 0.0], [0.0, 0.0, 57.6]], "symbols": "Se W Se Se W Se Se W Se Se W Se Se W Se Se W Se Se W Se Se W Se Se W Se Se W Se Se W Se Se W Se Se W Se Se W Se Se W Se Se W Se Se W Se Se W Se Se W Se Se W Se Se W Se Se W Se Se W Se Se W Se Sc Al Al Al N N N N Sc Al Al Al N N N N Sc Al Al Al N N N N Sc Al Al Al N N N N Sc Al Al Al N N N N Sc Al Al Al N N N N Sc Al Al Al N N N N Sc Al Al Al N N N N Sc Al Al Al N N N N Sc Al Al Al N N N N Sc Al Al Al N N N N Sc Al Al Al N N N N", "substrate_atoms": 72, "positions_from_the_learned_potential_A": [[-4.94, 0.95, 6.87], [-6.59, 1.9, 8.54], [-4.95, 0.95, 10.2], [-6.6, 1.9, 13.51], [-4.95, 0.95, 15.18], [-6.6, 1.9, 16.85], [-4.95, 0.95, 20.06], [-6.6, 1.9, 21.72], [-4.95, 0.95, 23.39], [-6.64, 1.93, 26.68], [-4.97, 0.98, 28.3], [-6.58, 1.95, 29.99], [-6.59, 3.8, 6.87], [-8.24, 4.76, 8.54], [-6.59, 3.8, 10.2], [-8.25, 4.76, 13.51], [-6.6, 3.81, 15.18], [-8.25, 4.76, 16.85], [-6.6, 3.81, 20.06], [-8.25, 4.76, 21.72], [-6.6, 3.81, 23.39], [-8.28, 4.8, 26.71], [-6.61, 3.85, 28.33], [-8.23, 4.79, 30.05], [-1.64, 0.95, 6.87], [-3.3, 1.9, 8.54], [-1.65, 0.95, 10.2], [-3.3, 1.9, 13.51], [-1.65, 0.95, 15.18], [-3.3, 1.9, 16.85], [-1.65, 0.95, 20.06], [-3.3, 1.9, 21.72], [-1.65, 0.95, 23.39], [-3.29, 1.93, 26.67], [-1.65, 0.98, 28.38], [-3.34, 1.95, 29.96], [-3.29, 3.8, 6.87], [-4.95, 4.76, 8.54], [-3.3, 3.8, 10.2], [-4.95, 4.76, 13.51], [-3.3, 3.81, 15.18], [-4.95, 4.76, 16.85], [-3.3, 3.81, 20.06], [-4.95, 4.76, 21.72], [-3.3, 3.81, 23.39], [-4.97, 4.79, 26.64], [-3.32, 3.85, 28.32], [-4.96, 4.8, 29.97], [-8.24, 0.95, 6.87], [-9.89, 1.9, 8.54], [-8.24, 0.95, 10.2], [-0.0, 1.9, 13.51], [-8.25, 0.95, 15.18], [-0.0, 1.9, 16.85], [-8.25, 0.95, 20.06], [-0.0, 1.9, 21.72], [-8.25, 0.95, 23.39], [-0.0, 1.94, 26.73], [-8.26, 0.98, 28.39], [-0.01, 1.93, 30.06], [-9.89, 3.8, 6.87], [-1.65, 4.76, 8.54], [-9.89, 3.8, 10.2], [-1.65, 4.76, 13.51], [-0.0, 3.81, 15.18], [-1.65, 4.76, 16.85], [-0.0, 3.81, 20.06], [-1.65, 4.76, 21.72], [-0.0, 3.81, 23.39], [-1.64, 4.8, 26.7], [-0.01, 3.85, 28.4], [-1.7, 4.79, 30.03], [-9.53, 4.49, 50.73], [-1.83, 2.69, 50.14], [-4.35, 4.19, 50.28], [-6.9, 2.79, 50.26], [-0.07, 2.54, 50.42], [-2.54, 4.35, 50.38], [-5.16, 2.65, 50.66], [-7.59, 4.44, 50.38], [-4.59, 1.54, 49.06], [-6.95, 5.36, 48.92], [-9.38, 1.57, 48.95], [-1.99, 5.42, 48.92], [-5.04, 5.23, 48.92], [-7.42, 1.56, 48.91], [-0.13, 5.53, 49.03], [-2.5, 1.55, 48.87], [-9.49, 4.43, 47.38], [-1.93, 2.48, 47.27], [-4.44, 4.37, 47.31], [-6.95, 2.55, 47.29], [-0.03, 2.39, 47.31], [-2.47, 4.39, 47.31], [-5.07, 2.62, 47.38], [-7.42, 4.43, 47.29], [-4.53, 1.55, 45.73], [-6.87, 5.33, 45.72], [-9.38, 1.51, 45.73], [-2.0, 5.39, 45.73], [-4.96, 5.24, 45.73], [-7.42, 1.52, 45.73], [-0.14, 5.49, 45.73], [-2.45, 1.56, 45.73], [-9.48, 4.41, 44.12], [-1.92, 2.47, 44.12], [-4.43, 4.37, 44.12], [-6.95, 2.53, 44.12], [-0.02, 2.38, 44.12], [-2.48, 4.37, 44.12], [-5.09, 2.63, 44.12], [-7.39, 4.41, 44.12], [-4.53, 1.55, 42.52], [-6.87, 5.33, 42.52], [-9.38, 1.51, 42.52], [-2.0, 5.39, 42.52], [-4.96, 5.24, 42.52], [-7.42, 1.52, 42.52], [-0.14, 5.49, 42.52], [-2.45, 1.56, 42.52], [-9.48, 4.41, 40.92], [-1.92, 2.47, 40.92], [-4.43, 4.37, 40.92], [-6.95, 2.53, 40.92], [-0.02, 2.38, 40.92], [-2.48, 4.37, 40.92], [-5.09, 2.63, 40.92], [-7.39, 4.41, 40.92], [-4.53, 1.55, 39.31], [-6.87, 5.33, 39.31], [-9.38, 1.51, 39.31], [-2.0, 5.39, 39.31], [-4.96, 5.24, 39.32], [-7.42, 1.52, 39.31], [-0.14, 5.49, 39.31], [-2.45, 1.56, 39.31], [-9.5, 4.41, 37.69], [-1.94, 2.48, 37.73], [-4.43, 4.37, 37.72], [-6.94, 2.54, 37.73], [-0.03, 2.38, 37.72], [-2.47, 4.38, 37.72], [-5.07, 2.63, 37.68], [-7.42, 4.41, 37.75], [-4.56, 1.57, 36.02], [-6.89, 5.34, 36.19], [-9.39, 1.53, 36.13], [-2.01, 5.43, 36.15], [-4.99, 5.25, 36.16], [-7.42, 1.54, 36.14], [-0.14, 5.5, 36.06], [-2.48, 1.58, 36.16], [-9.53, 4.41, 34.39], [-2.0, 2.52, 34.55], [-4.45, 4.44, 34.51], [-6.96, 2.58, 34.52], [-0.1, 2.4, 34.54], [-2.5, 4.42, 34.55], [-5.1, 2.7, 34.38], [-7.45, 4.42, 34.59], [-4.54, 1.67, 32.68], [-6.8, 5.58, 33.32], [-9.36, 1.38, 33.13], [-1.98, 5.63, 33.19], [-5.02, 5.48, 33.09], [-7.55, 1.5, 33.1], [-0.22, 5.5, 32.81], [-2.61, 1.58, 33.1]], "relaxed_positions_A": [[-4.94, 0.95, 6.87], [-6.59, 1.9, 8.54], [-4.95, 0.95, 10.2], [-6.6, 1.9, 13.51], [-4.95, 0.95, 15.18], [-6.6, 1.9, 16.85], [-4.95, 0.95, 20.06], [-6.6, 1.9, 21.72], [-4.95, 0.95, 23.39], [-6.64, 1.93, 26.65], [-4.97, 0.97, 28.28], [-6.58, 1.95, 29.98], [-6.59, 3.8, 6.87], [-8.24, 4.76, 8.54], [-6.59, 3.8, 10.2], [-8.25, 4.76, 13.51], [-6.6, 3.81, 15.18], [-8.25, 4.76, 16.85], [-6.6, 3.81, 20.06], [-8.25, 4.76, 21.72], [-6.6, 3.81, 23.39], [-8.28, 4.8, 26.68], [-6.61, 3.84, 28.3], [-8.24, 4.79, 30.02], [-1.64, 0.95, 6.87], [-3.3, 1.9, 8.54], [-1.65, 0.95, 10.2], [-3.3, 1.9, 13.51], [-1.65, 0.95, 15.18], [-3.3, 1.9, 16.85], [-1.65, 0.95, 20.06], [-3.3, 1.9, 21.72], [-1.65, 0.95, 23.39], [-3.29, 1.93, 26.64], [-1.66, 0.98, 28.35], [-3.35, 1.95, 29.95], [-3.29, 3.8, 6.87], [-4.95, 4.76, 8.54], [-3.3, 3.8, 10.2], [-4.95, 4.76, 13.51], [-3.3, 3.81, 15.18], [-4.95, 4.76, 16.85], [-3.3, 3.81, 20.06], [-4.95, 4.76, 21.72], [-3.3, 3.81, 23.39], [-4.97, 4.79, 26.61], [-3.32, 3.85, 28.29], [-4.96, 4.79, 29.95], [-8.24, 0.95, 6.87], [-9.89, 1.9, 8.54], [-8.24, 0.95, 10.2], [0.0, 1.9, 13.51], [-8.25, 0.95, 15.18], [0.0, 1.9, 16.85], [-8.25, 0.95, 20.06], [0.0, 1.9, 21.72], [-8.25, 0.95, 23.39], [-0.01, 1.95, 26.7], [-8.26, 0.98, 28.36], [-0.01, 1.94, 30.04], [-9.89, 3.8, 6.87], [-1.65, 4.76, 8.54], [-9.89, 3.8, 10.2], [-1.65, 4.76, 13.51], [0.0, 3.81, 15.18], [-1.65, 4.76, 16.85], [0.0, 3.81, 20.06], [-1.65, 4.76, 21.72], [0.0, 3.81, 23.39], [-1.64, 4.8, 26.67], [-0.01, 3.85, 28.37], [-1.7, 4.79, 30.01], [-9.53, 4.49, 50.74], [-1.83, 2.69, 50.15], [-4.34, 4.19, 50.29], [-6.9, 2.79, 50.27], [-0.06, 2.54, 50.43], [-2.54, 4.35, 50.39], [-5.15, 2.64, 50.67], [-7.59, 4.44, 50.39], [-4.58, 1.53, 49.07], [-6.94, 5.36, 48.93], [-9.37, 1.57, 48.96], [-1.99, 5.42, 48.93], [-5.03, 5.23, 48.93], [-7.42, 1.55, 48.92], [-0.13, 5.53, 49.04], [-2.5, 1.55, 48.88], [-9.49, 4.42, 47.39], [-1.93, 2.48, 47.28], [-4.44, 4.37, 47.32], [-6.94, 2.55, 47.3], [-0.03, 2.39, 47.32], [-2.47, 4.38, 47.32], [-5.07, 2.62, 47.39], [-7.41, 4.42, 47.3], [-4.52, 1.55, 45.74], [-6.87, 5.32, 45.74], [-9.38, 1.51, 45.74], [-2.0, 5.38, 45.74], [-4.96, 5.23, 45.74], [-7.42, 1.51, 45.74], [-0.14, 5.49, 45.74], [-2.44, 1.55, 45.74], [-9.47, 4.4, 44.13], [-1.92, 2.46, 44.13], [-4.43, 4.36, 44.13], [-6.95, 2.53, 44.13], [-0.01, 2.38, 44.13], [-2.47, 4.37, 44.13], [-5.09, 2.63, 44.13], [-7.39, 4.41, 44.13], [-4.52, 1.55, 42.53], [-6.87, 5.32, 42.53], [-9.38, 1.51, 42.53], [-2.0, 5.38, 42.53], [-4.96, 5.23, 42.53], [-7.42, 1.51, 42.53], [-0.14, 5.49, 42.53], [-2.44, 1.55, 42.53], [-9.47, 4.4, 40.93], [-1.92, 2.46, 40.93], [-4.43, 4.36, 40.93], [-6.95, 2.53, 40.93], [-0.01, 2.38, 40.93], [-2.47, 4.37, 40.93], [-5.09, 2.63, 40.93], [-7.39, 4.41, 40.93], [-4.52, 1.55, 39.33], [-6.87, 5.32, 39.32], [-9.38, 1.51, 39.33], [-2.0, 5.38, 39.32], [-4.96, 5.23, 39.33], [-7.42, 1.51, 39.32], [-0.14, 5.49, 39.33], [-2.44, 1.55, 39.32], [-9.5, 4.41, 37.7], [-1.94, 2.47, 37.74], [-4.42, 4.37, 37.73], [-6.93, 2.53, 37.74], [-0.03, 2.37, 37.73], [-2.46, 4.38, 37.73], [-5.06, 2.62, 37.69], [-7.43, 4.4, 37.76], [-4.57, 1.56, 36.01], [-6.89, 5.33, 36.2], [-9.37, 1.52, 36.14], [-2.0, 5.43, 36.16], [-4.99, 5.24, 36.16], [-7.41, 1.53, 36.14], [-0.12, 5.49, 36.06], [-2.49, 1.57, 36.17], [-9.53, 4.4, 34.39], [-2.0, 2.51, 34.57], [-4.44, 4.44, 34.52], [-6.95, 2.58, 34.52], [-0.1, 2.39, 34.55], [-2.49, 4.42, 34.56], [-5.1, 2.71, 34.38], [-7.46, 4.42, 34.59], [-4.54, 1.68, 32.69], [-6.79, 5.59, 33.33], [-9.34, 1.37, 33.15], [-1.97, 5.63, 33.21], [-5.02, 5.48, 33.09], [-7.54, 1.51, 33.09], [-0.22, 5.5, 32.78], [-2.62, 1.58, 33.11]], "largest_force_eV_per_A": 0.057}, "run_times": ["structure search with the learned potential PET-MAD and D3 (168 atoms): 328 s on 16 vCPUs (AMD EPYC).", "r²SCAN+rVV10 potentials and edges of a bulk crystal in our DFT code, 2 runs (6 to 8 atoms): 4 to 6 s each on 16 vCPUs (AMD EPYC).", "HSE06 band edges of a bulk crystal in our DFT code, 2 runs (6 to 8 atoms): 8 to 15 s each on 16 vCPUs (AMD EPYC).", "r²SCAN+rVV10 relaxation of a slab in our DFT code, 3 runs (72 to 168 atoms): 72 to 762 s each on 16 vCPUs (AMD EPYC).", "r²SCAN+rVV10 single point of a slab in our DFT code, 3 runs (72 to 168 atoms): 47 to 254 s each on 16 vCPUs (AMD EPYC, Intel Xeon)."]}